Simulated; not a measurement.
{"step": "CH2CO* → CH2* + CO*", "face": "CoSi₂(111)", "method": "r²SCAN+rVV10 single points in two plane-wave PAW programs, our DFT code and VASP 6.6.1 (at 600 eV, mostly on its GW or hard potentials, with real-space projectors and from a rough start in RPBE), on a saddle and the minima on its two sides, as rev-vdW-DF2 made them from a learned potential's path. They share the slab of 108 atoms, the k-mesh and the smearing. Both values are without spin, so that they can be compared. rev-vdW-DF2 found no moment at the saddle, though r²SCAN may have a lower, magnetic state. The minima needn't be the lowest states of the reactants and products, and a star marks what is adsorbed. This tests the programs, and says nothing of the functional's own error.", "bonded": {"before": "C to 1 Co and 1 Si; C to 1 Co", "top": "C to 1 Co and 1 Si; C to 1 Si", "after": "C to 1 Co and 1 Si; C to 1 Co"}, "top_above_the_minimum_before_it_eV": {"our DFT code": 0.48, "VASP": 0.472, "difference": "0.008 eV, 1.7% of their mean size"}, "top_above_the_minimum_after_it_eV": {"our DFT code": 1.257, "VASP": 1.249, "difference": "0.008 eV, 0.6% of their mean size"}, "run_times": ["r²SCAN+rVV10 single point on a slab in our DFT code, with a search for lower electronic states, 3 runs (113 atoms): 257 to 308 s each on 16 vCPUs (AMD EPYC)."]}